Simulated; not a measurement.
{"property": "local vibrational modes of a defect", "host": "wurtzite AlN", "formula": "AlN", "defect": "O on a site of N paired with a vacancy of Al", "symbol": "O_N–v_Al", "charge": "0", "space_group_of_the_host": "P6_3mc", "series": ["Local modes of O on a site of N paired with another defect, in wurtzite AlN", "Local modes of O_N–v_Al in wurtzite AlN, by charge", "Local modes of O_N–v_Al(0) across hosts"], "method": "Every value is calculated by DFT, and not measured, in the plane-wave PAW program VASP 6.6.1, and is in the meta-GGA r²SCAN unless it's under another method's name. The cell has 72 sites, on the lattice of r²SCAN in our DFT code, with one mean-value k-point, a cutoff of 500 eV and the PAW files Al, N_GW_new and O_GW_new. Each run began with a rough one in PBEsol. The form and spin that it starts from were the lowest at this charge in HSE06, in a search of many sites, shapes and spins in our DFT code, on an earlier build, in which this charge is stable for some Fermi levels. That leaves out states whose carrier spreads into the host's bands. Such a search misses a lower form in about 4% of cases. r²SCAN relaxed that start, and moved the light atom (O#1) by ±0.02 Å along three axes. The other force constants began as the perfect supercell's in r²SCAN, with guessed springs for new bonds. Those that a local mode needs were then calculated, by further moves along it, until at least 95% of it lay along calculated moves. That analysis is by our own code. To compare methods, the screened hybrid HSE06 and the GGAs PBEsol and RPBE were each set to relax the defect in that cell, and to move one light atom there along its stiffest axis. All keep that one lattice. Each method's own would change its values. There is no dispersion term, spin–orbit coupling, temperature or zero-point expansion of the lattice.", "lab_check": "For modes of heavier atoms, r²SCAN passed a check against 45 measured lines in semiconductors, with none in an oxide. It found no mode for one. Its harmonic values of the rest were 2.0% off on average and 9% at worst, and its changes between defects in one host were 8% off, with the right sign in 269 of the 270 that were over 3%. HSE06 was about 2% off, and PBEsol and RPBE 3 to 4% too low. Over both H and heavier atoms, 45 isotope shifts were 4.6% off. Most of the measured lines were read in abstracts, reviews and tables, and no mode in a gap of the host's bands was among them.", "known_error": "In 95 defects in oxides, nitrides and other crystals with wide gaps, a cell of about twice this size changed local modes by 0.5% on average and 2.6% at most, but for one that relaxed otherwise. A 2×2×2 k-mesh changed those of about 120 defects by 0.2% on average and 3% at most. Harder PAW files at 950 eV changed 115 defects' modes by 0.5% on average and 7% at most. Moving every atom changed three defects' by at most 0.2%. A mode near a band's edge can count as local in one cell and not in another, and one can be missed if it's weakly localised, above all in a gap, or if it lies mostly on a displaced neighbour. Under 1,000 cm⁻¹ HSE06's values, which come from its forces, are now and then rough. ", "definitions": "A local mode here lies outside the perfect crystal's phonon bands (over 1% above their top, or in a gap and 2.5% clear of them), and has at least 30% of its kinetic energy on the light atoms and their neighbours. The defect's other atoms may have modes of their own, which are given apart, and only where they were calculated and lie over 2% above the bands. The point group is that of the atoms within about 3 Å of the defect, to 0.05 Å. Modes that it makes degenerate are given as one, at their mean, since the cell's shape and its k-points can split them, and can lower the point group too. Wavenumbers are harmonic unless they're called anharmonic, and are for each element's commonest isotope. Whether a mode shows in infrared absorption or Raman scattering isn't calculated. A light atom's force constants and own wavenumbers are with every other atom held, along its three principal axes, and aren't lines of a spectrum. Its quartiles are those of the wavenumbers among which its kinetic energy along that axis is shared once all atoms move. Inside the host's bands these are rough, since they rest mostly on the perfect crystal's force constants, and are no sharp lines. A small v is a vacancy.", "notes": ["In the search another spin lay within about 0.1 eV, so its spin is undecided."], "structure_in_r²SCAN": {"shape": "One O lies on a 4-fold site of N, with 3 Al at 1.82 to 1.83 Å. A 4-fold site of Al is empty, 2.17 Å from the O.", "point_group": "Cs", "atoms_Å": {"O#1": "0.000 0.000 0.000", "Al#2": "1.555 0.655 0.679", "Al#3": "-1.555 0.655 0.679", "Al#4": "0.000 -0.252 -1.812", "N#5": "-1.719 -3.057 0.040", "N#6": "1.723 -3.056 0.041", "N#7": "0.002 -2.068 2.757"}, "largest_force_left_eV/Å": 0.006}, "electrons_in_r²SCAN": {"net_spin_μB": 2, "moments_in_the_atoms'_spheres_μB": {"N#5": 0.47, "N#6": 0.47, "N#7": 0.33}, "least_gap_within_one_spin_at_the_k_point_eV": 0.87, "energies_of_other_net_spins_above_it_unrelaxed_eV": {"0 μB, with every electron paired (opposed spins weren't tried, and may lie lower)": 0.92, "4 μB": 5.18}}, "top_of_the_host's_phonon_bands_in_r²SCAN": "898 cm⁻¹, from the force constants of a perfect cell of 160 sites. Those lack the long-range field of the longest longitudinal optical waves, which may lie higher, or in a gap. Without that field a gap among the optical bands can also close, and a mode in it then isn't listed.", "local_modes": "In r²SCAN none was found about O#1, whose motion is shared among the host's own modes, or only weakly localised.", "light_atoms_in_r²SCAN": [{"atom": "O#1", "neighbours_Å": {"Al#2": 1.819, "Al#3": 1.819, "Al#4": 1.83}, "principal_axes": [{"axis": "-1.00 0.00 0.01", "force_constant_eV/Å²": 22.4, "own_wavenumber_cm⁻¹": 617, "quartiles_cm⁻¹": [540, 660, 680]}, {"axis": "0.01 0.35 0.94", "force_constant_eV/Å²": 20.7, "own_wavenumber_cm⁻¹": 593, "quartiles_cm⁻¹": [550, 640, 670]}, {"axis": "0.00 0.94 -0.35", "force_constant_eV/Å²": 8.21, "own_wavenumber_cm⁻¹": 374, "quartiles_cm⁻¹": [270, 350, 420]}]}], "own_wavenumber_of_O#1_along_its_stiffest_axis": {"by_method_cm⁻¹": {"r²SCAN": 617, "HSE06": 613, "PBEsol": 605, "RPBE": 604}, "methods'_range_as_%_of_their_mean": 2.1}, "bonds_by_method_Å": {"mean from O#1 to Al#2, Al#3 and Al#4": {"r²SCAN": 1.823, "HSE06": 1.823, "PBEsol": 1.825, "RPBE": 1.83}}, "host_crystal": {"primitive_cell_Å": ["3.1071 0.0000 0.0000", "-1.5536 2.6908 0.0000", "0.0000 0.0000 4.9789"], "supercell_matrices": {"72 sites": [[-3, -1, -1], [3, 1, -1], [0, -3, 1]]}}, "run_times": ["r²SCAN relaxation, force constants and local modes, in VASP, in the small cell (71 atoms): 995 s on 16 vCPUs (AMD EPYC).", "HSE06 relaxation and displacements, in VASP, in the small cell (71 atoms): 1,029 s on 32 vCPUs (Intel Xeon).", "PBEsol relaxation and displacements, in VASP, in the small cell (71 atoms): 216 s on 16 vCPUs (AMD EPYC).", "RPBE relaxation and displacements, in VASP, in the small cell (71 atoms): 574 s on 16 vCPUs (Intel Xeon).", "r²SCAN single point at another spin, in VASP, in the small cell, 2 runs (71 atoms): 89 to 165 s each on 16 vCPUs (AMD EPYC)."]}